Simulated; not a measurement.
{"property": "wetting of a surface by a metal: the energies of its first pseudomorphic layers", "metal": "Pd", "substrate": "bare TaC(100)", "series": ["Whole layers on bare TaC(100), by the metal", "Whole layers of Pd, by the substrate"], "slab": "The slab was cut from the bulk crystal, with 8 atomic layers. The lowest 2 are held at the bulk's places. Its cell has 16 atoms. ", "method": "Plane-wave PAW DFT, with a dipole correction, a 15×15 k-mesh and 0.15 eV of Gaussian smearing, from which the energies are extrapolated to none. r²SCAN+rVV10 (cutoff 450 eV) chose the structures. PBEsol (420 eV), rev-vdW-DF2 (420 eV) and RPBE (420 eV) relaxed those again wherever they give a value, with no wider search. All are on r²SCAN+rVV10's lattice. In the DFT code each final energy had a search for lower electronic states with collinear spins, which doesn't try every magnetic order. There is no spin–orbit, zero-point or thermal term, and no vibrations were calculated. The free atom is in each method's lowest state, which needn't be the real atom's.", "search": "Each layer has one atom in the face's smallest cell. It was relaxed from several symmetric places on each of the lowest stacks so far. Each method then relaxed the best again from a shifted start with no symmetry, while the other places may be saddles. The face's smallest cell allows nothing with a longer period, such as a slightly denser or looser layer, a dislocation, a ripple, or an alloy or antiferromagnetic order within a layer, any of which could lie lower. The clean face is unreconstructed too, which favours wetting where the real one reconstructs.", "definitions": "A layer's energy is the best stack's with it less the best without it, for each atom, over the unstrained bulk metal. If the first is negative, a whole layer is lower than large islands on this bare surface, so the metal wets it in equilibrium. If it's positive, this pseudomorphic layer alone doesn't wet.", "known_errors": "This method missed our own mark against measurements. In r²SCAN+rVV10 the first layer's sign gave the observed growth in 29 of 35 pairs, and wrongly said 'wets' in 1 and 'does not wet' in 5, while guessing that metals alone are wetted gets 29. Most of the latter misses are cobalt's. Real growth needn't be in equilibrium, and no nitride or carbide was among those pairs. On twelve of their own faces, metals' layers, which should be zero, were within 0.04 eV of it (about 1% of their cohesive energies). The smallest cell can hold a layer that isn't stable. ", "doubts": ["Bulk Pd is magnetic in r²SCAN+rVV10 and RPBE, which the real metal isn't."], "layers'_energies_over_the_bulk_metal_eV": {"layer 1": {"r²SCAN+rVV10": 0.28, "PBEsol": 0.19, "rev-vdW-DF2": 0.15, "RPBE": 0.09}, "layer 2": {"r²SCAN+rVV10": 0.09, "PBEsol": 0.1, "rev-vdW-DF2": 0.06, "RPBE": 0.02}, "layer 3": {"r²SCAN+rVV10": 0.07, "PBEsol": 0.06, "rev-vdW-DF2": 0.08, "RPBE": 0.1}}, "agreement_on_the_sign": {"layer 1": "all 4 methods agree", "layer 2": "too close to tell, as a value is within 0.04 eV of zero", "layer 3": "all 4 methods agree"}, "first_layer's_change_of_the_surface_energy_J_per_m2": {"r²SCAN+rVV10": 0.45, "PBEsol": 0.31, "rev-vdW-DF2": 0.24, "RPBE": 0.14}, "first_layer's_binding_against_free_atoms_eV": {"r²SCAN+rVV10": 4.16, "PBEsol": 4.25, "rev-vdW-DF2": 3.88, "RPBE": 3.01}, "free_atom's_unpaired_electrons": {"r²SCAN+rVV10": 0.0, "PBEsol": 0.0, "rev-vdW-DF2": 0.0, "RPBE": 0.0}, "bulk_metal_cohesive_energy_eV": {"r²SCAN+rVV10": 4.44, "PBEsol": 4.44, "rev-vdW-DF2": 4.02, "RPBE": 3.09}, "in_r²SCAN+rVV10": {"surface_cell_ang": [[2.62, -1.747], [1.747, 2.62]], "bulk_metal": "fcc, with a = 3.890 Å", "principal_strains_of_the_layers_percent": {"against its own fcc (100)": [14.5, 14.5], "against bcc (100) at the same volume per atom": [2.0, 2.0]}, "clean_slab": {"work_function_eV": 3.68}, "with 1 layer": {"neighbours_beneath_from_the_first_layer_up": ["1 C at 1.99 Å, and straight above C at a depth of 1.99 Å"], "top_layer's_other_places_over_this_one_eV": {"1 Ta at 2.48 Å, and straight above Ta at a depth of 2.48 Å": 0.79}, "bader_charges_from_the_first_layer_up_e": [-0.2], "Hirshfeld_moments_from_the_first_layer_up_muB": [0.0], "top_layer's_d_band_centre_within_-10_to_8_eV_of_the_Fermi_level_eV": -2.23, "work_function_eV": 4.24, "atoms_ang": ["Ta 0.000 0.000 2.000", "C 2.184 0.437 2.000", "C 0.000 0.000 4.227", "Ta 2.184 0.437 4.227", "Ta 0.000 0.000 6.462", "C 2.184 0.437 6.450", "C 0.000 0.000 8.664", "Ta 2.184 0.437 8.695", "Ta 0.000 0.000 10.883", "C 2.184 0.437 10.918", "C 0.000 0.000 13.127", "Ta 2.184 0.437 13.128", "Ta 0.000 0.000 15.316", "C 2.184 0.437 15.388", "Ta 2.184 0.437 17.512", "C 0.000 0.000 17.560", "Pd 0.000 0.000 19.548"]}, "with 2 layers": {"neighbours_beneath_from_the_first_layer_up": ["1 C at 2.01 Å, and straight above C at a depth of 2.01 Å", "4 Pd at 2.74 Å, and straight above Ta at a depth of 3.53 Å"], "bader_charges_from_the_first_layer_up_e": [-0.16, -0.11], "Hirshfeld_moments_from_the_first_layer_up_muB": [0.0, 0.0], "top_layer's_d_band_centre_within_-10_to_8_eV_of_the_Fermi_level_eV": -1.33, "work_function_eV": 5.12, "atoms_ang": ["Ta 0.000 0.000 2.000", "C 2.184 0.437 2.000", "C 0.000 0.000 4.227", "Ta 2.184 0.437 4.227", "Ta 0.000 0.000 6.439", "C 2.184 0.437 6.451", "C 0.000 0.000 8.655", "Ta 2.184 0.437 8.686", "Ta 0.000 0.000 10.898", "C 2.184 0.437 10.887", "C 0.000 0.000 13.118", "Ta 2.184 0.437 13.086", "Ta 0.000 0.000 15.305", "C 2.184 0.437 15.374", "Ta 2.184 0.437 17.559", "C 0.000 0.000 17.477", "Pd 0.000 0.000 19.484", "Pd 2.184 0.437 21.088"]}, "with 3 layers": {"neighbours_beneath_from_the_first_layer_up": ["1 C at 2.02 Å, and straight above C at a depth of 2.02 Å", "4 Pd at 2.73 Å, and straight above Ta at a depth of 3.56 Å", "4 Pd at 2.63 Å and 1 Pd at 2.98 Å, and straight above Pd at a depth of 2.98 Å"], "bader_charges_from_the_first_layer_up_e": [-0.15, -0.05, -0.03], "Hirshfeld_moments_from_the_first_layer_up_muB": [0.04, 0.25, 0.27], "top_layer's_d_band_centre_within_-10_to_8_eV_of_the_Fermi_level_eV": -1.71, "work_function_eV": 4.71, "atoms_ang": ["Ta 0.000 0.000 2.000", "C 2.184 0.437 2.000", "C 0.000 0.000 4.227", "Ta 2.184 0.437 4.227", "Ta 0.000 0.000 6.451", "C 2.184 0.437 6.450", "C 0.001 0.000 8.661", "Ta 2.184 0.436 8.688", "Ta 0.001 0.000 10.893", "C 2.185 0.436 10.901", "C 0.001 -0.001 13.118", "Ta 2.185 0.436 13.107", "Ta 0.002 -0.001 15.310", "C 2.185 0.436 15.383", "Ta 2.186 0.436 17.538", "C 0.001 -0.001 17.507", "Pd 0.006 -0.003 19.524", "Pd 2.189 0.434 21.102", "Pd 4.372 0.871 22.500"]}}, "run_times": ["r²SCAN+rVV10 relaxation of a clean slab (16 atoms): 367 s on 16 vCPUs (Intel Xeon).", "r²SCAN+rVV10 relaxation of whole layers, with the search for lower states, in the DFT code, 7 runs (17 to 19 atoms): 145 to 1,687 s each on 16 vCPUs (AMD EPYC, Intel Xeon).", "r²SCAN+rVV10 relaxation of whole layers from a shifted start, with no symmetry, in the DFT code, 7 runs (17 to 19 atoms): 71 to 534 s each on 16 vCPUs (AMD EPYC, Intel Xeon).", "PBEsol relaxation of a clean slab (16 atoms): 26 s on 16 vCPUs (Intel Xeon).", "PBEsol relaxation of whole layers, with the search for lower states, in the DFT code, 3 runs (17 to 19 atoms): 91 to 457 s each on 16 vCPUs (Intel Xeon).", "PBEsol relaxation of whole layers from a shifted start, with no symmetry, in the DFT code, 3 runs (17 to 19 atoms): 111 to 138 s each on 16 vCPUs (AMD EPYC, Intel Xeon).", "rev-vdW-DF2 relaxation of a clean slab (16 atoms): 38 s on 16 vCPUs (Intel Xeon).", "rev-vdW-DF2 relaxation of whole layers, with the search for lower states, in the DFT code, 3 runs (17 to 19 atoms): 96 to 372 s each on 16 vCPUs (AMD EPYC, Intel Xeon).", "rev-vdW-DF2 relaxation of whole layers from a shifted start, with no symmetry, in the DFT code, 3 runs (17 to 19 atoms): 77 to 200 s each on 16 vCPUs (AMD EPYC, Intel Xeon).", "RPBE relaxation of a clean slab (16 atoms): 18 s on 16 vCPUs (AMD EPYC).", "RPBE relaxation of whole layers, with the search for lower states, in the DFT code, 3 runs (17 to 19 atoms): 91 to 376 s each on 16 vCPUs (AMD EPYC, Intel Xeon).", "RPBE relaxation of whole layers from a shifted start, with no symmetry, in the DFT code, 3 runs (17 to 19 atoms): 73 to 163 s each on 16 vCPUs (AMD EPYC, Intel Xeon).", "r²SCAN+rVV10 single point of a clean slab, with the search for lower states, in the DFT code (16 atoms): 154 s on 16 vCPUs (AMD EPYC).", "r²SCAN+rVV10 states of a free atom in the DFT code (1 atoms): 108 s on 8 vCPUs (AMD EPYC).", "r²SCAN+rVV10 relaxation of a bulk metal in the DFT code (1 atoms): 9 s on 8 vCPUs (AMD EPYC).", "PBEsol single point of a clean slab, with the search for lower states, in the DFT code (16 atoms): 288 s on 16 vCPUs (Intel Xeon).", "PBEsol states of a free atom in the DFT code (1 atoms): 14 s on 8 vCPUs (AMD EPYC).", "PBEsol relaxation of a bulk metal in the DFT code (1 atoms): 7 s on 8 vCPUs (AMD EPYC).", "rev-vdW-DF2 single point of a clean slab, with the search for lower states, in the DFT code (16 atoms): 115 s on 16 vCPUs (AMD EPYC).", "rev-vdW-DF2 states of a free atom in the DFT code (1 atoms): 28 s on 8 vCPUs (AMD EPYC).", "rev-vdW-DF2 relaxation of a bulk metal in the DFT code (1 atoms): 9 s on 8 vCPUs (AMD EPYC).", "RPBE single point of a clean slab, with the search for lower states, in the DFT code (16 atoms): 131 s on 16 vCPUs (AMD EPYC).", "RPBE states of a free atom in the DFT code (1 atoms): 18 s on 8 vCPUs (AMD EPYC).", "RPBE relaxation of a bulk metal in the DFT code (1 atoms): 12 s on 8 vCPUs (AMD EPYC)."]}